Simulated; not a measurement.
{"title": "Ordered monolayers of R–PO(OH)₂ (R = octyl) on bare Ni(111)", "method": "Plane-wave PAW DFT in VASP 6.6.1, at 0 K with no vibrations. rev-vdW-DF2 relaxed the structures, and r²SCAN+rVV10, optB88-vdW and BEEF-vdW are single points on those. The three vdW-DFs use VASP's recommended PAW datasets at 500 eV, and r²SCAN+rVV10 harder ones at 600 eV. The single points have real-space projectors, a dipole correction and on a metal a finer mesh of k-points than the relaxations. Smearing is Gaussian, of 0.15 eV on a metal and otherwise 0.03, and energies are extrapolated to none. At each density, rigid molecules with extended chains were packed from random starts, the learned potential PET-MAD-S with D3 relaxed and varied the best of those, and DFT relaxed the lowest few. The free molecule is the lowest of up to four conformers, with its chain extended. The face is a ferromagnet, with collinear spins.", "known_errors": "This kind of calculation missed our marks against measured monolayers, each of which was compared at its measured density, or else at the one with the lowest energy per molecule. For 33 layers the change of work function was off by 0.5 to 0.6 eV (69 to 87%, by the functional), mostly too negative, which is about as poor as guessing one value. Only 8 of those were measured from a clean face, and there rev-vdW-DF2 was off by 0.4 eV (56%). The tilts of 22 were off by 23° (109%), mostly too large. The thicknesses of 13 were off by 18%, and the densities of 18 by 19%, both mostly too small. The energies are unchecked. A second, harder search of 55 random layers found a packing over 0.1 eV lower for 3 of them, by up to 0.3 eV (16%). It moved their changes of work function, which depend strongly on the packing, by about 0.14 eV (12%) on average, and by up to 1.6 eV. Finer k-points moved 16 layers' energies by at most 0.02 eV (0.3% on average). The layer is a perfect crystal with at most three molecules in its cell, on a flat face. So small a cell can space the heads unevenly, which overstates a layer's crowding. A real layer has disordered chains, domains and pinholes, and may rebuild the face, as thiolates do on Cu, Ag and Au by binding adatoms. The search started from the stated form of the head, with acidic protons free to move, so another form may be lower. No barrier to forming the layer, or to its falling apart, was calculated. The energies leave out the entropy that a gas loses on binding, and any solvent, so they don't by themselves say which density forms. ", "face": {"name": "bare Ni(111)", "made": "The slab was cut from the bulk crystal, with 4 atomic layers. The lowest 2 are held at the bulk's places. It keeps the lattice constants of r²SCAN+rVV10, and was relaxed again in each layer's own cell."}, "molecule": {"formula": "C₈H₁₉O₃P", "smiles": "OP(=O)(O)CCCCCCCC", "R": "octyl"}, "equation": "R–PO(OH)₂ → RPO₃* + H₂", "notation": "* marks what is on the face, and a negative energy is downhill from the clean face and the gas. A tilt is from the face's normal, and the thickness runs from the clean face's highest atom to each molecule's highest, both other than H, and is averaged over the cell's molecules. The change of work function is that of the vacuum level over the face, against that under the slab. The change of moment is the whole cell's spin less the clean slab's, and is uncertain by about 0.2 μB, a third of a thiolate's.", "layers": [{"molecules_per_nm²": 4.81, "area_per_molecule_Å²": 20.8, "molecules_in_the_cell": 1, "k_points": "10×10, and 7×7 in r²SCAN+rVV10", "energy_of_the_equation_per_molecule_eV": {"rev-vdW-DF2": -1.3, "r²SCAN+rVV10": -1.94, "optB88-vdW": -1.71, "BEEF-vdW": -0.6}, "energy_per_area_in_rev-vdW-DF2_eV_per_nm²": -6.2, "change_of_work_function_eV": {"rev-vdW-DF2": -1.24, "r²SCAN+rVV10": -0.97, "optB88-vdW": -1.14, "BEEF-vdW": -0.98}, "change_of_moment_per_molecule_μB": {"rev-vdW-DF2": 0.7, "r²SCAN+rVV10": 0.1, "optB88-vdW": 0.7, "BEEF-vdW": 0.7}, "work_function_of_the_clean_slab_eV": {"rev-vdW-DF2": 5.38, "r²SCAN+rVV10": 5.04, "optB88-vdW": 5.39, "BEEF-vdW": 5.28}, "tilt_of_each_tail_degrees": [37], "thickness_Å": 10.9, "gauche_bonds_within_the_cell's_tails": 0, "each_molecule's_bonds_to_the_face_Å": ["O–Ni 1.96, O–Ni 1.98, O–Ni 2.00, O–Ni 2.01"], "packings_relaxed_with_the_potential": 80, "DFT's_other_packings_above_it_eV_per_molecule": [0.0, 0.04]}, {"molecules_per_nm²": 3.85, "area_per_molecule_Å²": 26.0, "molecules_in_the_cell": 1, "k_points": "7×10, and 5×8 in r²SCAN+rVV10", "energy_of_the_equation_per_molecule_eV": {"rev-vdW-DF2": -0.97, "r²SCAN+rVV10": -1.49, "optB88-vdW": -1.36, "BEEF-vdW": -0.41}, "energy_per_area_in_rev-vdW-DF2_eV_per_nm²": -3.7, "change_of_work_function_eV": {"rev-vdW-DF2": -0.72, "r²SCAN+rVV10": -0.39, "optB88-vdW": -0.64, "BEEF-vdW": -0.46}, "change_of_moment_per_molecule_μB": {"rev-vdW-DF2": 0.6, "r²SCAN+rVV10": 0.3, "optB88-vdW": 0.6, "BEEF-vdW": 0.6}, "work_function_of_the_clean_slab_eV": {"rev-vdW-DF2": 5.37, "r²SCAN+rVV10": 5.03, "optB88-vdW": 5.39, "BEEF-vdW": 5.28}, "tilt_of_each_tail_degrees": [47], "thickness_Å": 9.9, "gauche_bonds_within_the_cell's_tails": 0, "each_molecule's_bonds_to_the_face_Å": ["O–Ni 1.89, O–Ni 1.89, O–Ni 1.92"], "packings_relaxed_with_the_potential": 78, "DFT's_other_packings_above_it_eV_per_molecule": [0.0, 0.06]}, {"molecules_per_nm²": 3.21, "area_per_molecule_Å²": 31.2, "molecules_in_the_cell": 1, "k_points": "7×9, and 5×6 in r²SCAN+rVV10", "energy_of_the_equation_per_molecule_eV": {"rev-vdW-DF2": -1.34, "r²SCAN+rVV10": -1.91, "optB88-vdW": -1.73, "BEEF-vdW": -0.82}, "energy_per_area_in_rev-vdW-DF2_eV_per_nm²": -4.3, "change_of_work_function_eV": {"rev-vdW-DF2": -0.99, "r²SCAN+rVV10": -0.81, "optB88-vdW": -0.93, "BEEF-vdW": -0.78}, "change_of_moment_per_molecule_μB": {"rev-vdW-DF2": 0.4, "r²SCAN+rVV10": 0.3, "optB88-vdW": 0.4, "BEEF-vdW": 0.5}, "work_function_of_the_clean_slab_eV": {"rev-vdW-DF2": 5.36, "r²SCAN+rVV10": 5.01, "optB88-vdW": 5.39, "BEEF-vdW": 5.27}, "tilt_of_each_tail_degrees": [57], "thickness_Å": 8.5, "gauche_bonds_within_the_cell's_tails": 0, "each_molecule's_bonds_to_the_face_Å": ["O–Ni 1.96, O–Ni 1.97, O–Ni 1.99, O–Ni 2.00"], "packings_relaxed_with_the_potential": 80, "DFT's_other_packings_above_it_eV_per_molecule": [0.03, 0.14]}], "between_the_densities": {"molecules_per_nm²_with_the_lowest_energy_per_molecule": {"rev-vdW-DF2": 3.21, "r²SCAN+rVV10": 4.81, "optB88-vdW": 3.21, "BEEF-vdW": 3.21}, "one_density_is_within_0.05_eV_of_the_lowest_in_every_method": true, "energy_of_each_added_molecule_eV": {"from 3.21 to 3.85 per nm²": {"rev-vdW-DF2": 0.9, "r²SCAN+rVV10": 0.6, "optB88-vdW": 0.5, "BEEF-vdW": 1.6}, "from 3.85 to 4.81 per nm²": {"rev-vdW-DF2": -2.6, "r²SCAN+rVV10": -3.8, "optB88-vdW": -3.1, "BEEF-vdW": -1.3}}, "note": "An added molecule's energy is a small difference between two layers, which magnifies their errors several times."}, "structure_of_one_layer": {"molecules_per_nm²": 4.81, "cell_Å": [[-2.45, 4.244, 0.0], [-4.901, 0.0, 0.0], [0.0, 0.0, 36.0]], "atoms_Å": ["Ni -3.68 3.54 1.00 held", "Ni -2.45 2.83 3.00 held", "Ni -6.10 2.12 5.02", "Ni -4.83 1.39 7.07", "Ni -2.45 1.41 1.00 held", "Ni -1.23 0.71 3.00 held", "Ni -7.35 4.24 5.04", "Ni -6.13 3.51 7.11", "Ni -6.13 3.54 1.00 held", "Ni -4.90 2.83 3.00 held", "Ni -3.67 2.13 5.01", "Ni -2.40 1.41 6.95", "Ni -4.90 1.41 1.00 held", "Ni -3.68 0.71 3.00 held", "Ni -4.93 4.24 5.03", "Ni -3.72 3.59 7.02", "O -4.15 1.16 8.90", "P -3.31 2.39 9.34", "O -1.89 2.35 8.61", "O -4.00 3.72 8.99", "C -2.94 2.20 11.09", "C -1.99 3.25 11.67", "C -1.55 2.86 13.08", "C -0.60 3.85 13.75", "C -0.16 3.39 15.14", "C 0.77 4.37 15.85", "C 1.20 3.90 17.24", "C 2.11 4.90 17.95", "H -2.48 1.19 11.15", "H -3.89 2.16 11.64", "H -1.12 3.36 11.00", "H -2.49 4.23 11.68", "H -2.44 2.71 13.72", "H -1.06 1.86 13.03", "H -1.10 4.83 13.83", "H 0.29 4.00 13.12", "H -1.06 3.22 15.77", "H 0.33 2.40 15.06", "H 1.67 4.54 15.23", "H 0.27 5.36 15.93", "H 1.70 2.92 17.16", "H 0.30 3.72 17.86", "H 2.41 4.53 18.95", "H 3.03 5.08 17.37", "H 1.61 5.87 18.09"]}, "run_times": ["rev-vdW-DF2 relaxation of a molecule in VASP, with the learned potential PET-MAD-S choosing the steps, 4 runs (31 atoms): 406 to 775 s each on 32 vCPUs (AMD EPYC).", "single points of a molecule in VASP, in rev-vdW-DF2, optB88-vdW, BEEF-vdW (31 atoms): 419 s on 32 vCPUs (AMD EPYC).", "single points of a molecule in VASP, in r²SCAN+rVV10 (31 atoms): 472 s on 32 vCPUs (AMD EPYC).", "rev-vdW-DF2 relaxation of a molecule in VASP, with the learned potential PET-MAD-S choosing the steps (2 atoms): 160 s on 8 vCPUs (AMD EPYC).", "single points of a molecule in VASP, in rev-vdW-DF2, optB88-vdW, BEEF-vdW (2 atoms): 206 s on 8 vCPUs (AMD EPYC).", "single points of a molecule in VASP, in r²SCAN+rVV10 (2 atoms): 183 s on 8 vCPUs (AMD EPYC).", "search over packings with the learned potential PET-MAD-S and D3, 3 runs (45 to 53 atoms): 221 to 336 s each on 16 vCPUs (AMD EPYC).", "rev-vdW-DF2 relaxation in VASP, with the learned potential PET-MAD-S choosing the steps, 12 runs (16 to 49 atoms): 935 to 9,468 s each on 16 vCPUs (AMD EPYC, Intel Xeon).", "single points in VASP, in rev-vdW-DF2, optB88-vdW, BEEF-vdW, with spin, 6 runs (16 to 53 atoms): 2,734 to 5,318 s each on 32 vCPUs (AMD EPYC, Intel Xeon).", "single points in VASP, in r²SCAN+rVV10, with spin, 6 runs (16 to 53 atoms): 4,543 to 12,304 s each on 32 vCPUs (AMD EPYC, Intel Xeon).", "rev-vdW-DF2 relaxation in VASP, with the learned potential PET-MAD-S choosing the steps, 3 runs (53 atoms): 2,600 to 6,768 s each on 32 vCPUs (AMD EPYC, Intel Xeon)."]}